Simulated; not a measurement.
{"series": "On the (10-14) face of a dichloride of the CdCl₂ type, a metal atom takes 2 PEt₃", "what_changes": "the compound", "about": "These values are gathered from the members' own records, and the series may have further members that aren't given here. A pair of members is compared in the methods that have both. The methods disagree on it if two put it in opposite orders, each by more than any stated margin, and it's otherwise too close to tell if one is within that margin. Signs are counted likewise. A percentage is null where the mean size is within the margin. Agreement between methods doesn't show that they're right.", "quantities": [{"quantity": "the energy to take up the last ligand, in eV", "methods_and_checks": ["A model of a step in thermal atomic layer etching. Materials and reagents are varied systematically, so this pair needn't be a known or workable etch. Each value is the energy of its equation's right side less the left, so a large positive one is a very unfavourable step. What isn't in square brackets is a gas. Each gas is the one written molecule, though some would condense or form dimers, as those of Al and Ga do strongly. Plane-wave PAW DFT, with no zero-point terms. Learned potentials proposed the structures, r²SCAN+rVV10 converged them, and any other method is a single point on those. RPBE has no dispersion term, so can put a state that dispersion binds, as it does a large adsorbed molecule, far too high. This sort of step hasn't been checked against measurements on surfaces. With two or more ligands on the atom, one search alone can miss a far lower form. "], "members": [{"member": "CoCl₂", "note": "[Co with 1 PEt₃] + PEt₃ → [Co with 2 PEt₃]. In r²SCAN+rVV10 another spin of the surface lies within 0.3 eV, which the other methods didn't calculate and may prefer. With 2 PEt₃, a form with a ligand on a neighbouring atom may lie lower. With 2 PEt₃, the Co atom has moved 2.0 Å from its site, and is already partly removed. PEt₃ is triethylphosphine. HSE06-D3(BJ) and rev-vdW-DF2 are less sure here. Its own record lists a doubt.", "r²SCAN+rVV10": -0.68, "HSE06-D3(BJ)": -0.6, "rev-vdW-DF2": -0.8, "RPBE": 0.19}, {"member": "MgCl₂", "note": "[Mg with 1 PEt₃] + PEt₃ → [Mg with 2 PEt₃]. PEt₃ is triethylphosphine. By a learned potential, the surface with 2 PEt₃ on its Mg atom is metastable by about 1.0 eV.", "r²SCAN+rVV10": -0.21, "HSE06-D3(BJ)": -0.31, "rev-vdW-DF2": -0.18, "RPBE": 0.91, "ωB97M-V": -0.31}, {"member": "MnCl₂", "note": "[Mn with 1 PEt₃] + PEt₃ → [Mn with 2 PEt₃]. PEt₃ is triethylphosphine. By a learned potential, the surface with 2 PEt₃ on its Mn atom is metastable by about 0.9 eV.", "r²SCAN+rVV10": -0.59, "HSE06-D3(BJ)": -0.66, "rev-vdW-DF2": -0.57, "RPBE": 0.61, "ωB97M-V": -0.61}, {"member": "NiCl₂", "note": "[Ni with 1 PEt₃] + PEt₃ → [Ni with 2 PEt₃]. In r²SCAN+rVV10 another spin of the surface lies within 0.3 eV, which the other methods didn't calculate and may prefer. With 2 PEt₃, the Ni atom has moved 2.9 Å from its site, and is already partly removed. The Ni ion's spin changes, on which methods differ much. PEt₃ is triethylphosphine. HSE06-D3(BJ) and rev-vdW-DF2 are less sure here.", "r²SCAN+rVV10": -0.29, "HSE06-D3(BJ)": -0.01}]}, {"quantity": "the energy for the atom to leave with its ligands, in eV", "methods_and_checks": ["A model of a step in thermal atomic layer etching. Materials and reagents are varied systematically, so this pair needn't be a known or workable etch. Each value is the energy of its equation's right side less the left, so a large positive one is a very unfavourable step. What isn't in square brackets is a gas. Each gas is the one written molecule, though some would condense or form dimers, as those of Al and Ga do strongly. Plane-wave PAW DFT, with no zero-point terms. Learned potentials proposed the structures, r²SCAN+rVV10 converged them, and any other method is a single point on those. RPBE has no dispersion term, so can put a state that dispersion binds, as it does a large adsorbed molecule, far too high. This sort of step hasn't been checked against measurements on surfaces. With two or more ligands on the atom, one search alone can miss a far lower form. "], "members": [{"member": "CoCl₂", "note": "[Co with 2 PEt₃] → [vacancy] + CoCl₂(PEt₃)₂. With 2 PEt₃, a form with a ligand on a neighbouring atom may lie lower. In r²SCAN+rVV10 another spin of the surface lies within 0.3 eV, which the other methods didn't calculate and may prefer. With 2 PEt₃, the Co atom has moved 2.0 Å from its site, and is already partly removed. In r²SCAN+rVV10 another spin of CoCl₂(PEt₃)₂ lies within 0.3 eV, which the other methods didn't calculate and may prefer. HSE06-D3(BJ) and rev-vdW-DF2 are less sure here. Its own record lists a doubt.", "r²SCAN+rVV10": 1.93, "HSE06-D3(BJ)": 2.21, "rev-vdW-DF2": 1.48, "RPBE": -0.87, "ωB97M-V": 2.39}, {"member": "MgCl₂", "note": "[Mg with 2 PEt₃] → [vacancy] + MgCl₂(PEt₃)₂. By a learned potential, the surface with 2 PEt₃ on its Mg atom is metastable by about 1.0 eV.", "r²SCAN+rVV10": 2.5, "HSE06-D3(BJ)": 2.71, "rev-vdW-DF2": 2.29, "RPBE": -0.06, "ωB97M-V": 2.77}, {"member": "MnCl₂", "note": "[Mn with 2 PEt₃] → [vacancy] + MnCl₂(PEt₃)₂. By a learned potential, the surface with 2 PEt₃ on its Mn atom is metastable by about 0.9 eV.", "r²SCAN+rVV10": 2.36, "HSE06-D3(BJ)": 2.7, "rev-vdW-DF2": 1.94, "RPBE": -0.58, "ωB97M-V": 2.77}, {"member": "NiCl₂", "note": "[Ni with 2 PEt₃] → [vacancy] + NiCl₂(PEt₃)₂. In r²SCAN+rVV10 another spin of the surface lies within 0.3 eV, which the other methods didn't calculate and may prefer. With 2 PEt₃, the Ni atom has moved 2.9 Å from its site, and is already partly removed. In r²SCAN+rVV10 another spin of NiCl₂(PEt₃)₂ lies within 0.3 eV, which the other methods didn't calculate and may prefer. HSE06-D3(BJ) and rev-vdW-DF2 are less sure here.", "r²SCAN+rVV10": 2.02, "HSE06-D3(BJ)": 1.91, "rev-vdW-DF2": 1.73}]}, {"quantity": "the energy of the whole removal from this site, in eV", "methods_and_checks": ["A model of a step in thermal atomic layer etching. Materials and reagents are varied systematically, so this pair needn't be a known or workable etch. Each value is the energy of its equation's right side less the left, so a large positive one is a very unfavourable step. What isn't in square brackets is a gas. Each gas is the one written molecule, though some would condense or form dimers, as those of Al and Ga do strongly. Plane-wave PAW DFT, with no zero-point terms. Learned potentials proposed the structures, r²SCAN+rVV10 converged them, and any other method is a single point on those. RPBE has no dispersion term, so can put a state that dispersion binds, as it does a large adsorbed molecule, far too high. This sort of step hasn't been checked against measurements on surfaces. With two or more ligands on the atom, one search alone can miss a far lower form. "], "members": [{"member": "CoCl₂", "note": "[surface] + 2 PEt₃ → [vacancy] + CoCl₂(PEt₃)₂. In r²SCAN+rVV10 another spin of CoCl₂(PEt₃)₂ lies within 0.3 eV, which the other methods didn't calculate and may prefer. HSE06-D3(BJ) and rev-vdW-DF2 are less sure here. Its own record lists a doubt.", "r²SCAN+rVV10": -0.39, "HSE06-D3(BJ)": -0.03, "rev-vdW-DF2": -0.91, "RPBE": -1.16, "ωB97M-V": 0.27}, {"member": "MgCl₂", "note": "[surface] + 2 PEt₃ → [vacancy] + MgCl₂(PEt₃)₂.", "r²SCAN+rVV10": 1.0, "HSE06-D3(BJ)": 0.98, "rev-vdW-DF2": 0.93, "RPBE": 0.52, "ωB97M-V": 1.12}, {"member": "MnCl₂", "note": "[surface] + 2 PEt₃ → [vacancy] + MnCl₂(PEt₃)₂.", "r²SCAN+rVV10": 0.32, "HSE06-D3(BJ)": 0.49, "rev-vdW-DF2": 0.03, "ωB97M-V": 0.68}, {"member": "NiCl₂", "note": "[surface] + 2 PEt₃ → [vacancy] + NiCl₂(PEt₃)₂. In r²SCAN+rVV10 another spin of NiCl₂(PEt₃)₂ lies within 0.3 eV, which the other methods didn't calculate and may prefer. The Ni ion's spin changes, on which methods differ much. rev-vdW-DF2 is less sure here.", "r²SCAN+rVV10": -0.11, "HSE06-D3(BJ)": 0.09, "rev-vdW-DF2": -0.87, "RPBE": -0.92, "ωB97M-V": 0.36}]}, {"quantity": "the energy of the whole removal from the bulk crystal, in eV", "methods_and_checks": ["A model of a step in thermal atomic layer etching. Materials and reagents are varied systematically, so this pair needn't be a known or workable etch. Each value is the energy of its equation's right side less the left, so a large positive one is a very unfavourable step. What isn't in square brackets is a gas. Each gas is the one written molecule, though some would condense or form dimers, as those of Al and Ga do strongly. Plane-wave PAW DFT, with no zero-point terms. Learned potentials proposed the structures, r²SCAN+rVV10 converged them, and any other method is a single point on those. RPBE has no dispersion term, so can put a state that dispersion binds, as it does a large adsorbed molecule, far too high. This sort of step hasn't been checked against measurements on surfaces. With two or more ligands on the atom, one search alone can miss a far lower form. "], "members": [{"member": "CoCl₂", "note": "[Co's share of the crystal] + 2 PEt₃ → CoCl₂(PEt₃)₂. In r²SCAN+rVV10 another spin of CoCl₂(PEt₃)₂ lies within 0.3 eV, which the other methods didn't calculate and may prefer. Its own record lists a doubt.", "r²SCAN+rVV10": -0.93, "HSE06-D3(BJ)": -0.7, "rev-vdW-DF2": -1.15, "RPBE": -1.26, "ωB97M-V": -0.46}, {"member": "MgCl₂", "note": "[Mg's share of the crystal] + 2 PEt₃ → MgCl₂(PEt₃)₂.", "r²SCAN+rVV10": 0.32, "HSE06-D3(BJ)": 0.28, "rev-vdW-DF2": 0.28, "RPBE": 0.07, "ωB97M-V": 0.43}, {"member": "MnCl₂", "note": "[Mn's share of the crystal] + 2 PEt₃ → MnCl₂(PEt₃)₂.", "r²SCAN+rVV10": -0.2, "HSE06-D3(BJ)": -0.11, "RPBE": -0.58, "ωB97M-V": 0.06}, {"member": "NiCl₂", "note": "[Ni's share of the crystal] + 2 PEt₃ → NiCl₂(PEt₃)₂. In r²SCAN+rVV10 another spin of NiCl₂(PEt₃)₂ lies within 0.3 eV, which the other methods didn't calculate and may prefer. The Ni ion's spin changes, on which methods differ much.", "r²SCAN+rVV10": -0.92, "HSE06-D3(BJ)": -0.65, "rev-vdW-DF2": -1.59, "RPBE": -1.42, "ωB97M-V": -0.49}]}]}